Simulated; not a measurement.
{"property": "nucleation of a metal on a surface: a small cluster, flat against heaped", "metal": "Ru", "atoms": 5, "substrate": "Ag(111)", "series": ["Ru clusters on Ag(111), by the number of atoms", "Clusters of 5 atoms on Ag(111), by the metal", "Clusters of 5 Ru atoms, by the substrate"], "slab": "The slab was cut from the bulk crystal, and its lowest 32 atoms are held. Its cell has 64 atoms.", "method": "Plane-wave PAW DFT, with a dipole correction, a 3×3 k-mesh and 0.15 eV of Gaussian smearing, from which the energies are extrapolated to none. r²SCAN+rVV10 (cutoff 450 eV) chose the structures. RPBE (420 eV) and PBEsol (420 eV) relaxed those again wherever they give a value, with no wider search. Each of these has its own lattice constant. In the DFT code each final energy had a search for lower electronic states with collinear spins, which doesn't try every magnetic order. There is no spin–orbit, zero-point or thermal term, and no vibrations were calculated. The free atom is in each method's lowest state, which needn't be the real atom's.", "search": "The learned potentials PET-MAD-S v1.6.0 and PET-OMat-S v1.0.0 (with D3) relaxed 200 random, grown and altered starts, and any that split or came within 4.3 Å of its periodic image was dropped. r²SCAN+rVV10 at 450 eV on a 2×2 k-mesh shifted off Γ began to relax 15 of their low structures, and went on with 5, of which 2 had the full settings. A potential also chose some of the relaxations' steps, but every structure here ends on DFT's own forces (at most 0.06 eV/Å, or 0.08 in the other relaxed methods).", "definitions": "A cluster is heaped if an atom sits on top of others, or stands over 1.2 Å above one and clearly further from the slab, so an upright one counts. Any other is called flat, and can be tilted, puckered or even three-dimensional. Either may be a saddle. One under which a bond of the slab has parted counts apart, as reacted. Reactions, alloying and defects weren't searched for. But for their difference, the energies are of the lower of flat and heaped, and a positive binding is a gain.", "known_errors": "This method missed our own marks against measurements. In r²SCAN+rVV10, dimers' binding on metals had a median error of 47% (0.09 eV; always guessing the measured median gives 34%), too strong in 6 of 14, with the right sign in 10 of 11 changes over 0.1 eV. Lone atoms' binding, nearly all on metals, had a median error of 26% (0.53 eV; always guessing the measured median gives 15%), too strong in 21 of 26, with the right sign in 48 of 62 changes over 0.1 eV. Whether the flat cluster of six is the lower gave the observed wetting in 50 of 59 pairs, and wrongly said 'wets' in 9 and 'does not wet' in 0, while guessing that metals alone are wetted gets 50. No nitride, silica or passivated face was among these. A search of twice the effort from another seed, on 25 random pairs of this sort, ended over 0.1 eV lower for 8 of 129 structures and as much higher for 1 (by at most 1.2 eV, or 11% of that one's binding against free atoms). It found 6 forms that the first hadn't, and missed 3. With a denser mesh (and a metal one layer thicker) or a wider sheet, the binding per atom of 12 clusters of four against free atoms moved by at most 0.09 eV (2%). Heaped less flat moved by at most 0.11 eV (10% of its mean size), but for one case whose new search missed the lowest heap, by 2.0 eV.", "doubts": ["Some of these results are doubtful; see the notes after them."], "energies_eV": {"heaped less flat, for the whole cluster (positive if flat is lower)": {"r²SCAN+rVV10": -0.13, "RPBE": -0.45, "PBEsol": -0.43}, "binding per atom, against lone adatoms": {"r²SCAN+rVV10": 1.61, "RPBE": 1.88, "PBEsol": 2.26}, "binding of the last atom, against a lone adatom": {"r²SCAN+rVV10": 1.79, "RPBE": 2.31, "PBEsol": 2.73}, "energy per atom over the bulk metal": {"r²SCAN+rVV10": 2.38, "RPBE": 2.14, "PBEsol": 2.47}, "binding per atom, against free atoms": {"r²SCAN+rVV10": 4.29, "RPBE": 3.83, "PBEsol": 5.3}, "binding against two clusters, of 3 and 2 atoms": {"r²SCAN+rVV10": 2.42, "RPBE": 2.99, "PBEsol": 3.57}}, "agreement_on_the_sign": {"heaped less flat, for the whole cluster (positive if flat is lower)": "all 3 methods agree", "binding per atom, against lone adatoms": "all 3 methods agree"}, "changes_of_form": ["The methods' values for the heaped cluster are of unlike magnetic states, whose atoms' moments sum to 8.8 μB in r²SCAN+rVV10, 0.0 μB in RPBE and 0.0 μB in PBEsol."], "structures_in_r²SCAN+rVV10": {"surface_cell_ang": [[11.53, 0.0], [5.77, 9.99]], "flat": {"shape": "planar", "raised_atoms": 0, "distances_between_neighbours_ang": [2.34, 2.35, 2.35, 2.4, 2.41, 2.42], "each_atom's_nearest_in_the_slab_ang": ["Ag 2.73, Ag 2.75, Ag 2.98", "Ag 2.72, Ag 2.75, Ag 2.98", "Ag 2.69, Ag 2.87, Ag 2.97", "Ag 2.69, Ag 2.87, Ag 2.95", "Ag 2.68, Ag 2.84"], "heights_over_the_clean_slab's_highest_atom_but_H_ang": [2.15, 2.16, 2.18, 2.18, 2.18], "largest_move_of_a_slab_atom_but_H_ang": 0.29, "bader_charge_e": 0.15, "atoms'_Hirshfeld_moments_muB": [1.3, 1.3, -1.8, -1.8, 2.1], "moment_of_the_cell_muB": 1.2, "work_function_eV": 4.38, "binding_within_the_cluster_lifted_off_and_frozen_eV": 13.06, "binding_of_that_frozen_cluster_to_the_slab_eV": 8.24, "distance_to_its_periodic_image_ang": 7.2, "atoms_from_its_middle_ang": ["Ru -1.31 -0.15 -0.02", "Ru 0.78 1.06 -0.01", "Ru -0.09 -2.17 0.01", "Ru 1.93 -0.99 0.01", "Ru -1.31 2.25 0.01"], "nearest_slab_atoms_ang": ["Ag -2.03 3.54 -2.23", "Ag 0.90 -1.56 -2.41", "Ag 2.44 0.93 -2.17", "Ag -2.02 -1.65 -2.18", "Ag -0.55 0.97 -2.41", "Ag -0.56 -4.08 -2.07", "Ag 3.81 -1.56 -2.07", "Ag -3.34 0.94 -1.91", "Ag 0.86 3.37 -1.90"]}, "heaped": {"shape": "three-dimensional", "raised_atoms": 1, "distances_between_neighbours_ang": [2.38, 2.38, 2.39, 2.39, 2.54, 2.54, 2.55, 2.55], "each_atom's_nearest_in_the_slab_ang": ["Ag 2.70, Ag 2.82, Ag 2.93", "Ag 2.70, Ag 2.83, Ag 2.93", "Ag 2.70, Ag 2.81, Ag 2.97", "Ag 2.70, Ag 2.80, Ag 2.97", "Ag 4.55"], "heights_over_the_clean_slab's_highest_atom_but_H_ang": [2.16, 2.16, 2.17, 2.18, 4.07], "largest_move_of_a_slab_atom_but_H_ang": 0.25, "bader_charge_e": 0.27, "atoms'_Hirshfeld_moments_muB": [1.5, 1.5, 1.5, 1.5, 2.7], "moment_of_the_cell_muB": 9.2, "work_function_eV": 4.22, "binding_within_the_cluster_lifted_off_and_frozen_eV": 14.15, "binding_of_that_frozen_cluster_to_the_slab_eV": 7.28, "distance_to_its_periodic_image_ang": 8.3, "atoms_from_its_middle_ang": ["Ru 1.63 -0.43 -0.39", "Ru -0.44 -1.62 -0.39", "Ru -1.63 0.43 -0.37", "Ru 0.44 1.63 -0.37", "Ru 0.00 -0.01 1.52"], "nearest_slab_atoms_ang": ["Ag 0.73 -1.26 -2.79", "Ag -0.77 1.34 -2.77", "Ag 2.18 1.30 -2.54", "Ag -2.22 -1.24 -2.55", "Ag -0.75 -3.70 -2.43", "Ag 3.59 -1.21 -2.43", "Ag -3.61 1.26 -2.43", "Ag 0.71 3.77 -2.43"]}}, "lone_adatom": {"binding_against_the_free_atom_eV": {"r²SCAN+rVV10": 2.68, "RPBE": 1.96, "PBEsol": 3.05}, "in_r²SCAN+rVV10": {"each_atom's_nearest_in_the_slab_ang": ["Ag 2.68, Ag 2.68, Ag 2.68"], "heights_over_the_clean_slab's_highest_atom_but_H_ang": [2.0], "largest_move_of_a_slab_atom_but_H_ang": 0.08, "bader_charge_e": 0.17, "atoms'_Hirshfeld_moments_muB": [2.9], "moment_of_the_cell_muB": 2.9, "work_function_eV": 4.17}}, "free_atom's_unpaired_electrons": {"r²SCAN+rVV10": 4.0, "RPBE": 4.0, "PBEsol": 4.0}, "bulk_metal_cohesive_energy_eV": {"r²SCAN+rVV10": 6.67, "RPBE": 5.98, "PBEsol": 7.77}, "clean_slab_in_r²SCAN+rVV10": {"work_function_eV": 4.53}, "other_runs": "Those of the lone adatom, the clean slab and the other references are in this pair's record of two atoms, and each smaller cluster's in its own.", "notes_on_the_results": {"doubts": ["The program questioned the state or energy of the flat cluster in r²SCAN+rVV10 (unconfirmed_state) and the heaped cluster in RPBE (unconfirmed_state)."]}, "run_times": ["search for a cluster's structures on the learned potential PET-MAD-S v1.6.0 (69 atoms): 540 s on 8 vCPUs (AMD EPYC).", "search for a cluster's structures on the learned potential PET-OMat-S v1.0.0 (69 atoms): 365 s on 8 vCPUs (AMD EPYC).", "r²SCAN+rVV10 points of a first look at a cluster (first steps chosen on PET-MAD-S v1.6.0, corrected to them), in the DFT code, 7 runs (69 atoms): 227 to 1,338 s each on 8 vCPUs (AMD EPYC, Intel Xeon).", "r²SCAN+rVV10 points of a first look at a cluster (first steps chosen on PET-OMat-S v1.0.0, corrected to them), in the DFT code, 8 runs (69 atoms): 202 to 968 s each on 8 vCPUs (AMD EPYC, Intel Xeon).", "r²SCAN+rVV10 points that relax a cluster (first steps chosen on PET-OMat-S v1.0.0, corrected to them), in the DFT code (69 atoms): 677 s on 8 vCPUs (Intel Xeon).", "r²SCAN+rVV10 points that relax a cluster (first steps chosen on PET-MAD-S v1.6.0, corrected to them), in the DFT code, 2 runs (69 atoms): 537 to 607 s each on 8 vCPUs (AMD EPYC, Intel Xeon).", "r²SCAN+rVV10 points that relax a cluster, with the search for lower states (first steps chosen on PET-OMat-S v1.0.0, corrected to them), in the DFT code (69 atoms): 4,669 s on 16 vCPUs (AMD EPYC).", "r²SCAN+rVV10 points that relax a cluster, with the search for lower states (first steps chosen on PET-MAD-S v1.6.0, corrected to them), in the DFT code (69 atoms): 2,289 s on 16 vCPUs (Intel Xeon).", "RPBE points that relax a cluster, with the search for lower states (first steps chosen on PET-OMat-S v1.0.0, corrected to them), in the DFT code (69 atoms): 3,416 s on 16 vCPUs (Intel Xeon).", "PBEsol points that relax a cluster, with the search for lower states (first steps chosen on PET-OMat-S v1.0.0, corrected to them), in the DFT code (69 atoms): 529 s on 16 vCPUs (AMD EPYC).", "r²SCAN+rVV10 single points of a cluster lifted off its slab, with the search for lower states, in the DFT code, 2 runs (5 atoms): 527 to 648 s each on 8 vCPUs (Intel Xeon).", "RPBE points that relax a cluster, with the search for lower states (first steps chosen on PET-MAD-S v1.6.0, corrected to them), in the DFT code (69 atoms): 1,513 s on 16 vCPUs (AMD EPYC).", "PBEsol points that relax a cluster, with the search for lower states (first steps chosen on PET-MAD-S v1.6.0, corrected to them), in the DFT code (69 atoms): 464 s on 16 vCPUs (AMD EPYC)."]}